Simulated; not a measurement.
{"material": "F-43m BAs(110) on Pa-3 PtAs₂(110)", "family": "junctions of semiconductors and insulators", "design": {"substrate": "PtAs2", "film": "BAs", "fit": 1}, "method": "One abrupt interface between two stoichiometric slabs in vacuum, at 0 K, with the film strained to the substrate. Indices are on the axes of each space group's standard setting. Each crystal was relaxed beforehand in r²SCAN+rVV10 in VASP. The learned potential PET-MAD ranked its faces and endings, and with D3 chose the arrangement, and but for magnetic metals and some other magnets set the film's thinning and inner displacements and each slab's far face, which DFT holds as they are. r²SCAN+rVV10 in our DFT code (PAW, 480 eV, dipole correction) relaxed up to 6 Å on each side of the interface, and the same atoms of each slab alone, for up to three pairs of endings. The values are those of the pair with the highest work of separation less the cost of its two cuts, which is the potential's less what the bare slabs gain in DFT. Band edges are those of the unstrained bulk crystals in HSE06, plus any spin–orbit shift, lined up by the atoms' potentials in each slab's middle, and followed to the interface along any field there. The spin–orbit shifts of PtAs₂ and BAs are from r²SCAN in VASP.", "check_against_measurements": {"summary": "The valence offsets were compared with published measurements on 103 pairs, whatever face was measured, and the conduction offsets on 40, many of them derived from measured gaps. They were 0.91 and 0.93 eV off (root mean square). Half of the valence offsets were within 0.38 eV, but 19 missed by over 1 eV, and the worst by 3.9 eV. Sorted afterwards, those with a face that is said to be made neutral by a partly filled plane, or with a warning of a field, did no better than predicting no change, and those with a gap of over 6 eV were about 1.2 eV off. The work and the dipole are unchecked. About a fifth of the library was added after this comparison: most of its magnets, ordered alloys and semimetals, every crystal of over 24 atoms, and those with Pr, Nd or a noble gas.", "properties": {"valence offset": {"bar": "missed, with a mean error in a change of 0.92 eV, against a bar of 0.35 and 1.76 for predicting no change", "least_change_taken_as_resolved": "0.95 eV"}, "conduction offset": {"bar": "missed, with a mean error in a change of 0.70 eV, against a bar of 0.35 and 1.42 for predicting no change", "least_change_taken_as_resolved": "0.95 eV"}}}, "known_limit": "Our DFT code often warns that a k-mesh, which is shifted off Γ, lacks the crystal's symmetry. For 107 bulk crystals with that warning, the HSE06 gaps were within 0.1 eV of VASP's. Its effect on the slabs is untested.", "warnings": ["Nothing tests how far the two crystals would react in time, or whether this interface could be grown. Other faces, endings or oxygen contents can give very different values."], "caution": "Some of these results are doubtful; see the notes after them.", "substrate": {"formula": "PtAs2", "space_group": "Pa-3", "lattice_lengths_A": [5.996, 5.996, 5.996], "face": "(110)", "cells_in_the_ending": 1, "outer_planes_before_relaxing": "As, Pt₂As₂ at 1.0 Å, As₂ at 2.0 Å (the cut goes through a plane of As₂, and leaves it partly filled, with As)", "on_the_relaxed_bare_face": "each element's outermost atom lies at a depth of 0.0 Å for As and 1.1 Å for Pt", "hse06_gap_eV": 0.64, "r2scan_rvv10_gap_without_spin_orbit_coupling_eV": 0.44, "spin_orbit_coupling_included": true, "bare_ionisation_energy_eV": 5.23, "bare_electron_affinity_eV": 4.59}, "film": {"formula": "BAs", "space_group": "F-43m", "lattice_lengths_A": [4.78, 4.78, 4.78], "face": "(110)", "cells_in_the_ending": 1, "outer_planes_before_relaxing": "BAs, BAs at 1.7 Å", "on_the_relaxed_bare_face": "each element's outermost atom lies at a depth of 0.0 Å for As and 0.5 Å for B", "note": "The lattice lengths are the unstrained crystal's, and the bare levels the strained film's.", "hse06_gap_eV": 1.75, "r2scan_rvv10_gap_without_spin_orbit_coupling_eV": 1.34, "spin_orbit_coupling_included": true, "bare_ionisation_energy_eV": 5.61, "bare_electron_affinity_eV": 3.86}, "fit": "3 cells of BAs(110) on 1 of PtAs₂(110), with [1-1-2] along [001], in 50.8 Å² and 150 atoms; the film is strained by +2.4% and +2.4% in the plane and −0.5% along its normal", "values": {"valence_offset_eV": 0.01, "conduction_offset_eV": 1.12, "work_of_separation_J_per_m2": 1.83, "shortest_distance_across_A": 2.08, "interface_dipole_eV": 0.38, "alignment": "between types I and II, as the two valence edges are nearly level"}, "standard_errors": {}, "definitions": {"valence_offset_eV": "The film's valence edge less the substrate's.", "conduction_offset_eV": "The film's conduction edge less the substrate's.", "work_of_separation_J_per_m2": "The energy to part the interface into two relaxed slabs, with the film still strained.", "shortest_distance_across_A": "The shortest distance between an atom of the substrate and one of the film.", "interface_dipole_eV": "How far joining raises the film's levels against the substrate's, from where a common vacuum level puts them."}, "search": ["the learned potential PET-MAD, with D3's dispersion, relaxed 32 placings, and has a work of separation of 2.05 J/m² for this one", "PtAs₂ ends, before relaxing and in one cell of its face, in As, Pt₂As₂ at 1.0 Å, As₂ at 2.0 Å (the cut goes through a plane of As₂, and leaves it partly filled, with As)", "BAs ends, before relaxing and in one cell of its face, in BAs, BAs at 1.7 Å"], "other_endings": [], "bonding": "shortest distance across 2.08 Å (B–As, the film's atom first); contacts within 1.17 times their covalent radii and 0.7 Å of both atoms' shortest: B–As 3.9 per nm² at 2.08–2.22 Å, B–Pt 2.0 per nm² at 2.13 Å, As–As 2.0 per nm² at 2.33 Å, As–Pt 3.9 per nm² at 2.58–2.76 Å", "structure": {"cell_A": [[5.996, 0.0, 0.0], [0.0, 8.479, 0.0], [0.0, 0.0, 60.48]], "symbols": "As Pt Pt As As As As Pt Pt As As As As Pt Pt As As As As Pt Pt As As As As Pt Pt As As As As Pt Pt As As As As Pt Pt As As As As Pt Pt As As As As Pt Pt As As As As Pt Pt As As As As Pt Pt As As As B As B As B As B As B As B As B As B As B As B As B As B As B As B As B As B As B As B As B As B As B As B As B As B As B As B As B As B As B As B As B As B As B As B As B As B As B As B As B As B As B As B As", "substrate_atoms": 66, "positions_from_the_learned_potential_A": [[3.77, 0.87, 7.18], [0.06, 4.23, 8.31], [5.86, 0.21, 8.28], [2.27, 5.17, 7.99], [3.79, 3.2, 8.22], [2.26, 0.06, 8.99], [5.27, 6.43, 9.09], [2.99, 2.12, 10.36], [3.0, 6.35, 10.14], [5.27, 1.18, 10.37], [0.74, 3.08, 10.28], [0.68, 6.37, 11.14], [3.68, 4.28, 11.39], [6.0, 8.45, 12.39], [5.99, 4.26, 12.36], [2.3, 0.93, 12.4], [3.69, 7.46, 12.34], [2.3, 4.24, 13.36], [5.3, 2.12, 13.5], [3.0, 6.36, 14.49], [3.0, 2.12, 14.49], [5.3, 5.37, 14.49], [0.7, 7.35, 14.49], [0.7, 2.12, 15.48], [3.7, 0.0, 15.62], [0.0, 4.24, 16.61], [0.0, 0.0, 16.61], [2.3, 5.23, 16.61], [3.7, 3.25, 16.61], [2.3, 0.0, 17.6], [5.3, 6.36, 17.74], [3.0, 2.12, 18.73], [3.0, 6.36, 18.73], [5.3, 1.13, 18.73], [0.7, 3.11, 18.73], [0.7, 6.36, 19.72], [3.7, 4.24, 19.86], [0.0, 0.0, 20.85], [0.0, 4.24, 20.85], [2.3, 0.99, 20.85], [3.7, 7.49, 20.85], [2.3, 4.24, 21.84], [5.3, 2.12, 21.98], [3.0, 6.36, 22.97], [3.0, 2.12, 22.97], [5.3, 5.37, 22.97], [0.7, 7.35, 22.97], [0.7, 2.12, 23.96], [3.7, 0.0, 24.1], [0.01, 4.24, 25.08], [0.01, 0.0, 25.09], [2.31, 5.24, 25.11], [3.7, 3.26, 25.08], [2.31, 8.47, 26.07], [5.3, 6.37, 26.21], [3.03, 2.1, 27.17], [3.01, 6.38, 27.24], [5.33, 1.12, 27.24], [0.71, 3.09, 27.14], [0.71, 6.34, 28.19], [3.79, 4.24, 28.25], [0.02, 8.41, 29.32], [0.02, 4.22, 29.28], [2.27, 1.03, 29.45], [3.75, 7.52, 29.45], [2.24, 3.74, 29.93], [0.16, 6.71, 52.8], [4.35, 7.54, 53.3], [1.38, 1.2, 51.53], [1.42, 7.59, 51.53], [0.37, 6.85, 49.84], [4.38, 7.56, 49.84], [3.37, 6.86, 48.17], [1.38, 7.57, 48.17], [0.38, 6.86, 46.49], [4.38, 7.57, 46.49], [3.37, 6.86, 44.8], [1.38, 7.57, 44.8], [0.38, 6.86, 43.12], [4.38, 7.57, 43.12], [1.37, 1.2, 41.44], [1.38, 7.57, 41.44], [0.38, 6.86, 39.76], [4.38, 7.57, 39.76], [3.37, 6.86, 38.08], [1.38, 7.57, 38.08], [0.38, 6.86, 36.4], [4.38, 7.57, 36.4], [3.35, 6.87, 34.72], [1.36, 7.57, 34.72], [0.28, 6.82, 33.07], [4.33, 7.58, 33.0], [3.22, 6.86, 31.34], [1.26, 7.59, 31.47], [2.16, 3.88, 52.8], [0.35, 4.72, 53.3], [3.38, 6.85, 51.53], [3.42, 4.76, 51.53], [2.37, 4.02, 49.84], [0.38, 4.73, 49.84], [5.37, 4.03, 48.17], [3.38, 4.74, 48.17], [2.37, 4.03, 46.49], [0.38, 4.74, 46.49], [5.37, 4.03, 44.8], [3.38, 4.74, 44.8], [2.37, 4.03, 43.12], [0.38, 4.74, 43.12], [3.37, 6.86, 41.44], [3.38, 4.74, 41.44], [2.37, 4.03, 39.76], [0.38, 4.74, 39.76], [5.37, 4.03, 38.08], [3.38, 4.74, 38.08], [2.37, 4.03, 36.4], [0.38, 4.74, 36.4], [5.37, 4.02, 34.72], [3.39, 4.76, 34.78], [2.37, 4.04, 33.16], [0.38, 4.72, 33.03], [5.37, 4.03, 31.32], [3.44, 4.82, 31.61], [4.16, 1.05, 52.8], [2.35, 1.89, 53.3], [5.37, 4.03, 51.53], [5.42, 1.94, 51.53], [4.37, 1.2, 49.84], [2.38, 1.91, 49.84], [1.37, 1.2, 48.17], [5.38, 1.92, 48.17], [4.37, 1.2, 46.49], [2.38, 1.92, 46.49], [1.37, 1.2, 44.8], [5.38, 1.92, 44.8], [4.37, 1.2, 43.12], [2.38, 1.92, 43.12], [5.37, 4.03, 41.44], [5.38, 1.92, 41.44], [4.37, 1.2, 39.76], [2.38, 1.92, 39.76], [1.37, 1.2, 38.08], [5.38, 1.92, 38.08], [4.37, 1.2, 36.4], [2.38, 1.92, 36.4], [1.4, 1.2, 34.71], [5.41, 1.91, 34.7], [4.42, 1.2, 33.01], [2.48, 1.95, 33.07], [1.46, 1.16, 31.51], [5.49, 1.86, 31.27]], "relaxed_positions_A": [[3.77, 0.87, 7.18], [0.06, 4.23, 8.31], [5.86, 0.21, 8.28], [2.27, 5.17, 7.99], [3.79, 3.2, 8.22], [2.26, 0.06, 8.99], [5.27, 6.43, 9.09], [2.99, 2.12, 10.36], [3.0, 6.35, 10.14], [5.27, 1.18, 10.37], [0.74, 3.08, 10.28], [0.68, 6.37, 11.14], [3.68, 4.28, 11.39], [6.0, 8.45, 12.39], [5.99, 4.26, 12.36], [2.3, 0.93, 12.4], [3.69, 7.46, 12.34], [2.3, 4.24, 13.36], [5.3, 2.12, 13.5], [3.0, 6.36, 14.49], [3.0, 2.12, 14.49], [5.3, 5.37, 14.49], [0.7, 7.35, 14.49], [0.7, 2.12, 15.48], [3.7, 0.0, 15.62], [0.0, 4.24, 16.61], [0.0, 0.0, 16.61], [2.3, 5.23, 16.61], [3.7, 3.25, 16.61], [2.3, 0.0, 17.6], [5.3, 6.36, 17.74], [3.0, 2.12, 18.73], [3.0, 6.36, 18.73], [5.3, 1.13, 18.73], [0.7, 3.11, 18.73], [0.7, 6.36, 19.72], [3.7, 4.24, 19.86], [0.0, 0.0, 20.85], [0.0, 4.24, 20.85], [2.3, 0.99, 20.85], [3.7, 7.49, 20.85], [2.3, 4.24, 21.84], [5.3, 2.12, 21.98], [3.0, 6.36, 22.97], [3.0, 2.12, 22.97], [5.3, 5.37, 22.97], [0.7, 7.35, 22.97], [0.7, 2.12, 23.96], [3.7, 0.0, 24.1], [0.0, 4.24, 25.07], [0.01, -0.01, 25.11], [2.31, 5.23, 25.1], [3.7, 3.25, 25.08], [2.31, 8.47, 26.08], [5.3, 6.36, 26.23], [3.02, 2.1, 27.16], [3.01, 6.36, 27.23], [5.32, 1.14, 27.25], [0.72, 3.11, 27.15], [0.72, 6.34, 28.22], [3.75, 4.22, 28.26], [0.02, 8.42, 29.33], [-0.01, 4.26, 29.28], [2.29, 1.02, 29.44], [3.76, 7.51, 29.44], [2.19, 3.76, 29.96], [0.16, 6.72, 52.82], [4.34, 7.56, 53.32], [1.37, 1.21, 51.55], [1.41, 7.6, 51.55], [0.36, 6.86, 49.85], [4.37, 7.57, 49.86], [3.37, 6.87, 48.18], [1.38, 7.58, 48.18], [0.37, 6.87, 46.5], [4.37, 7.58, 46.5], [3.37, 6.87, 44.82], [1.38, 7.58, 44.82], [0.37, 6.87, 43.14], [4.37, 7.58, 43.14], [1.37, 1.22, 41.46], [1.38, 7.58, 41.46], [0.37, 6.87, 39.78], [4.37, 7.58, 39.78], [3.37, 6.87, 38.1], [1.38, 7.58, 38.1], [0.37, 6.87, 36.42], [4.37, 7.58, 36.42], [3.34, 6.88, 34.73], [1.35, 7.58, 34.73], [0.27, 6.83, 33.08], [4.31, 7.6, 33.01], [3.21, 6.86, 31.34], [1.24, 7.6, 31.46], [2.16, 3.89, 52.82], [0.35, 4.73, 53.32], [3.37, 6.87, 51.55], [3.41, 4.78, 51.55], [2.36, 4.04, 49.85], [0.37, 4.75, 49.86], [5.36, 4.04, 48.18], [3.38, 4.76, 48.18], [2.37, 4.04, 46.5], [0.38, 4.76, 46.5], [5.36, 4.04, 44.82], [3.38, 4.76, 44.82], [2.37, 4.04, 43.14], [0.38, 4.76, 43.14], [3.37, 6.87, 41.46], [3.38, 4.76, 41.46], [2.37, 4.04, 39.78], [0.38, 4.76, 39.78], [5.36, 4.04, 38.1], [3.38, 4.76, 38.1], [2.37, 4.04, 36.42], [0.38, 4.76, 36.42], [5.36, 4.03, 34.73], [3.38, 4.77, 34.79], [2.36, 4.06, 33.18], [0.36, 4.73, 33.04], [5.36, 4.09, 31.31], [3.42, 4.82, 31.62], [4.15, 1.07, 52.82], [2.35, 1.9, 53.32], [5.37, 4.04, 51.55], [5.41, 1.95, 51.55], [4.36, 1.21, 49.85], [2.37, 1.92, 49.86], [1.37, 1.22, 48.18], [5.37, 1.93, 48.18], [4.37, 1.22, 46.5], [2.38, 1.93, 46.5], [1.37, 1.22, 44.82], [5.37, 1.93, 44.82], [4.37, 1.22, 43.14], [2.38, 1.93, 43.14], [5.36, 4.04, 41.46], [5.37, 1.93, 41.46], [4.37, 1.22, 39.78], [2.38, 1.93, 39.78], [1.37, 1.22, 38.1], [5.37, 1.93, 38.1], [4.37, 1.22, 36.42], [2.38, 1.93, 36.42], [1.4, 1.22, 34.73], [5.41, 1.92, 34.71], [4.42, 1.22, 33.01], [2.47, 1.97, 33.08], [1.48, 1.18, 31.49], [5.5, 1.86, 31.24]], "largest_force_eV_per_A": 0.009}, "notes_on_the_results": {"warnings": ["Alone, the slab of PtAs₂ has states deep in its gap, as a face that isn't fully reconstructed does. Its bare levels, the dipole and the work may therefore be far from a real surface's, and so may the line-up where the crystals hardly bond.", "The comparison with measurements had no search of the whole zone, and took every spin–orbit shift from r²SCAN, so it doesn't test how the edges of PtAs₂ are found here."]}, "run_times": ["structure search with the learned potential PET-MAD and D3 (150 atoms): 325 s on 16 vCPUs (AMD EPYC).", "r²SCAN+rVV10 potentials and edges of a bulk crystal in our DFT code, 2 runs (2 to 12 atoms): 4 to 6 s each on 16 vCPUs (AMD EPYC).", "HSE06 band edges of a bulk crystal in our DFT code, 2 runs (2 to 12 atoms): 8 to 10 s each on 16 vCPUs (AMD EPYC, Intel Xeon).", "r²SCAN+rVV10 relaxation of a slab in our DFT code, 3 runs (66 to 150 atoms): 86 to 488 s each on 16 vCPUs (AMD EPYC, Intel Xeon).", "r²SCAN+rVV10 single point of a slab in our DFT code, 3 runs (66 to 150 atoms): 64 to 244 s each on 16 vCPUs (AMD EPYC).", "HSE06 band edges of PtAs₂, at listed points and over the zone, in our DFT code (12 atoms): 17 s on 16 vCPUs (AMD EPYC).", "HSE06 band edges of BAs, at listed points and over the zone, in our DFT code (2 atoms): 9 s on 16 vCPUs (AMD EPYC)."]}